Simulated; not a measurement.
{"formula": "YPdCuSn2", "space_group": "I-4m2", "property": "plasma frequency and Fermi velocity", "method": {"name": "r²SCAN", "program": "The DFT code and BoltzTraP2 26.3.1", "known_error": "In our tests on 28 metals, its plasma frequencies missed the measured ones by 13% in the median and were mostly too high, most of all in the magnets Fe and FeSn, at 1.7 and 2.6 times the measured."}, "notes": ["BoltzTraP2 interpolated the bands from 180 irreducible k-points. The sums over the Fermi surface are at 300 K, without spin–orbit coupling. The plasma frequency is Drude's, unscreened. All electrons are taken to have one mean free path λ, which isn't calculated. Correlations that make electrons heavier are left out."], "structure": {"cell": {"a": 4.355, "c": 11.174}, "sites": [["Y", "2a", 0, 0, 0], ["Pd", "2c", 0, 0.5, 0.25], ["Cu", "2d", 0, 0.5, 0.75], ["Sn", "4e", 0, 0, 0.3765]], "relaxed_in": "r²SCAN", "starting_structure": "a guess, made by putting other elements into a structure that a learned potential had relaxed, and scaling its cell"}, "values": {"plasma_frequency_eV": 5.46, "rms_fermi_velocity_1e5_m_per_s": 8.4, "resistivity_times_mean_free_path_1e-16_ohm_m2": 14.4, "lowest_plasma_frequency_eV": 4.8, "highest_plasma_frequency_eV": 6.57, "resistivity_times_mean_free_path_along_best_axis_1e-16_ohm_m2": 9.91, "resistivity_times_mean_free_path_along_worst_axis_1e-16_ohm_m2": 18.5}, "ground_state": {"method": "r²SCAN", "program": "dft", "energy_above_hull_meV_per_atom": 90, "magnetic_order": "none"}, "notes_on_the_results": {"notes": ["The plasma frequency is 4.80 eV in the ab plane and 6.57 along c, with a root mean square of 5.46. On their own k-mesh, these sums have 0.34 states per eV and atom at the Fermi level.", "The resistivity times λ is 18.5 × 10⁻¹⁶ Ω m² in the ab plane and 9.91 along c, with a harmonic mean of 14.4."]}, "run_times": {"this_property": ["r²SCAN single point with band energies, 3 runs (5 atoms, 400 k-points): from 9 s (bands at 89 k-points) to 24 s (bands at 320 k-points) on 4 vCPUs (AMD EPYC), summing to 46 s.", "BoltzTraP2, band interpolation and Boltzmann transport, 2 runs (5 atoms, 3 bands): 8 s (89 irreducible k-points) and 9 s (180 irreducible k-points) on 4 vCPUs (Intel Xeon).", "Together these used 4.2 vCPU-minutes."]}}